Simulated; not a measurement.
{"material": "P-4m2 HgCdTe₂(100) [zincblende (110)] on P-31m CdAs₂O₆(10-10)", "family": "junctions of semiconductors and insulators", "design": {"substrate": "CdAs2O6", "film": "HgCdTe2", "fit": 1}, "method": "One abrupt interface between two stoichiometric slabs in vacuum, at 0 K, with the film strained to the substrate. Indices are on the axes of each space group's standard setting. Each crystal was relaxed beforehand in r²SCAN+rVV10 in VASP. The learned potential PET-MAD ranked its faces and endings, and with D3 chose the arrangement, and but for magnetic metals and some other magnets set the film's thinning and inner displacements and each slab's far face, which DFT holds as they are. r²SCAN+rVV10 in our DFT code (PAW, 480 eV, dipole correction) relaxed up to 6 Å on each side of the interface, and the same atoms of each slab alone, for up to three pairs of endings. The values are those of the pair with the highest work of separation less the cost of its two cuts, which is the potential's less what the bare slabs gain in DFT. Band edges are those of the unstrained bulk crystals in HSE06, plus any spin–orbit shift from r²SCAN in VASP, lined up by the atoms' potentials in each slab's middle, and followed to the interface along any field there.", "check_against_measurements": {"summary": "The valence offsets were compared with published measurements on 103 pairs, whatever face was measured, and the conduction offsets on 40, many of them derived from measured gaps. They were 0.91 and 0.93 eV off (root mean square). Half of the valence offsets were within 0.38 eV, but 19 missed by over 1 eV, and the worst by 3.9 eV. Sorted afterwards, those with a face that is said to be made neutral by a partly filled plane, or with a warning of a field, did no better than predicting no change, and those with a gap of over 6 eV were about 1.2 eV off. The work and the dipole are unchecked. About a fifth of the library was added after this comparison: most of its magnets, ordered alloys and semimetals, every crystal of over 24 atoms, and those with Pr, Nd or a noble gas.", "properties": {"valence offset": {"bar": "missed, with a mean error in a change of 0.92 eV, against a bar of 0.35 and 1.76 for predicting no change", "least_change_taken_as_resolved": "0.95 eV"}, "conduction offset": {"bar": "missed, with a mean error in a change of 0.70 eV, against a bar of 0.35 and 1.42 for predicting no change", "least_change_taken_as_resolved": "0.95 eV"}}}, "warnings": ["Spin–orbit coupling may close or invert HgCdTe₂'s gap, which these edges don't allow for, so they may be out by a few tenths of an eV.", "Under this face, HgCdTe₂'s ordered cell has planes with unlike shares of Hg and Cd, where a random alloy's are alike. So its bare levels and the values belong to this ordering and ending, and needn't be the alloy's.", "HgCdTe₂ is a small ordered cell, which stands for a crystal whose mixed atoms are usually disordered. Its gap and band edges may differ from a random one's by a few tenths of an eV.", "Nothing tests how far the two crystals would react in time, or whether this interface could be grown. Other faces, endings or oxygen contents can give very different values."], "caution": "Some of these results are doubtful; see the notes after them.", "substrate": {"formula": "CdAs2O6", "space_group": "P-31m", "lattice_lengths_A": [4.844, 4.844, 4.877], "face": "(10-10)", "cells_in_the_ending": 1, "outer_planes_before_relaxing": "AsO₂, CdO₂ at 1.6 Å, AsO₂ at 3.1 Å", "on_the_relaxed_bare_face": "each element's outermost atom lies at a depth of 0.0 Å for O, 1.1 Å for As and 2.0 Å for Cd", "hse06_gap_eV": 4.22, "r2scan_rvv10_gap_without_spin_orbit_coupling_eV": 3.05, "spin_orbit_coupling_included": true, "bare_ionisation_energy_eV": 10.51, "bare_electron_affinity_eV": 6.29}, "film": {"formula": "HgCdTe2", "space_group": "P-4m2", "lattice_lengths_A": [4.609, 4.609, 6.555], "face": "(100)", "cells_in_the_ending": 1, "outer_planes_before_relaxing": "CdTe, HgTe at 2.3 Å", "on_the_relaxed_bare_face": "each element's outermost atom lies at a depth of 0.0 Å for Te, 0.8 Å for Cd and 2.3 Å for Hg", "note": "The lattice lengths are the unstrained crystal's, and the bare levels the strained film's.", "hse06_gap_eV": 0.43, "r2scan_rvv10_gap_without_spin_orbit_coupling_eV": 0.29, "spin_orbit_coupling_included": true, "bare_ionisation_energy_eV": 5.13, "bare_electron_affinity_eV": 4.69}, "fit": "3 cells of HgCdTe₂(100) on 4 of CdAs₂O₆(10-10), with [001] along [1-21-3], in 94.5 Å² and 240 atoms; the film is strained by +4.9% and −0.6% in the plane and −2.4% along its normal", "values": {"valence_offset_eV": 3.61, "conduction_offset_eV": -0.17, "work_of_separation_J_per_m2": 0.47, "shortest_distance_across_A": 2.04, "interface_dipole_eV": -1.77, "alignment": "straddling (type I), with the lower conduction edge in HgCdTe₂ and the higher valence edge in HgCdTe₂"}, "standard_errors": {}, "definitions": {"valence_offset_eV": "The film's valence edge less the substrate's.", "conduction_offset_eV": "The film's conduction edge less the substrate's.", "work_of_separation_J_per_m2": "The energy to part the interface into two relaxed slabs, with the film still strained.", "shortest_distance_across_A": "The shortest distance between an atom of the substrate and one of the film.", "interface_dipole_eV": "How far joining raises the film's levels against the substrate's, from where a common vacuum level puts them."}, "search": ["the learned potential PET-MAD, with D3's dispersion, relaxed 32 placings of 2 pairs of endings, and has a work of separation of 0.55 J/m² for this one", "CdAs₂O₆ ends, before relaxing and in one cell of its face, in AsO₂, CdO₂ at 1.6 Å, AsO₂ at 3.1 Å", "HgCdTe₂ ends, before relaxing and in one cell of its face, in CdTe, HgTe at 2.3 Å", "HgCdTe₂'s indices are on its ordered cell's axes, and its (100) is the (110) face of its parent zincblende"], "other_endings": ["in the same DFT with HgCdTe₂ ending in HgTe, CdTe at 2.3 Å, which ranks 0.19 J/m² behind: valence offset +3.92 eV, conduction offset +0.13 eV, dipole −1.35 eV and work of separation 0.28 J/m², with a bare ionisation energy of 5.24 eV for HgCdTe₂ and Hg–O nearest across (its joined cell's furthest atom, of O, moved 1.47 Å; less sure, for charge in r²SCAN's own bands, a rearranged joined cell and a rearranged bare slab)"], "bonding": "shortest distance across 2.04 Å (Te–O, the film's atom first); contacts within 1.17 times their covalent radii and 0.7 Å of both atoms' shortest: Te–O 1.1 per nm² at 2.04 Å, Cd–O 6.3 per nm² at 2.25–2.41 Å, Te–As 1.1 per nm² at 2.70 Å", "structure": {"cell_A": [[4.844, 4.877, 0.0], [-9.688, 9.754, 0.0], [0.0, 0.0, 56.0]], "symbols": "O O As Cd O O As O O O O As Cd O O As O O O O As Cd O O As O O O O As Cd O O As O O O O As Cd O O As O O O O As Cd O O As O O O O As Cd O O As O O O O As Cd O O As O O O O As Cd O O As O O O O As Cd O O As O O O O As Cd O O As O O O O As Cd O O As O O O O As Cd O O As O O O O As Cd O O As O O O O As Cd O O As O O O O As Cd O O As O O O O As Cd O O As O O O O As Cd O O As O O O O As Cd O O As O O O O As Cd O O As O O Hg Te Cd Te Hg Te Cd Te Hg Te Cd Te Hg Te Cd Te Hg Te Cd Te Hg Te Cd Te Hg Te Cd Te Hg Te Cd Te Hg Te Cd Te Hg Te Cd Te Hg Te Cd Te Hg Te Cd Te Hg Te Cd Te Hg Te Cd Te Hg Te Cd Te", "substrate_atoms": 180, "positions_from_the_learned_potential_A": [[-1.24, 6.32, 6.69], [-3.59, 8.29, 6.67], [-2.42, 7.31, 7.29], [-0.0, 4.88, 8.29], [-1.72, 8.31, 8.61], [-3.12, 6.31, 8.62], [-2.42, 7.31, 10.02], [-3.93, 8.35, 10.13], [-0.92, 6.28, 10.14], [-3.33, 6.3, 11.22], [-1.51, 8.33, 11.22], [-4.84, 7.31, 11.36], [-2.42, 4.88, 12.76], [-4.24, 8.34, 12.76], [-0.6, 6.29, 12.76], [-0.0, 7.32, 14.16], [-1.51, 8.34, 14.34], [-3.33, 6.29, 14.34], [-0.91, 6.29, 15.38], [-3.93, 8.34, 15.38], [-2.42, 7.32, 15.56], [-0.0, 4.88, 16.96], [-1.82, 8.34, 16.96], [-3.02, 6.29, 16.96], [-2.42, 7.32, 18.35], [-3.93, 8.34, 18.53], [-0.91, 6.29, 18.53], [-3.33, 6.29, 19.58], [-1.51, 8.34, 19.58], [-4.84, 7.32, 19.75], [-2.42, 4.88, 21.15], [-4.24, 8.34, 21.15], [-0.6, 6.29, 21.15], [-0.02, 7.32, 22.53], [-1.52, 8.35, 22.8], [-3.32, 6.3, 22.67], [-0.9, 6.27, 23.79], [-3.94, 8.29, 23.83], [-2.45, 7.25, 23.93], [-0.22, 9.64, 25.24], [-1.9, 8.1, 25.51], [-3.13, 6.06, 25.22], [-2.63, 6.89, 26.7], [-5.0, 8.57, 27.15], [-1.18, 5.83, 27.08], [-6.09, 6.32, 6.69], [-3.59, 13.17, 6.67], [-2.42, 12.18, 7.29], [-0.0, 9.75, 8.29], [-6.57, 8.31, 8.61], [-3.12, 11.19, 8.62], [-2.42, 12.19, 10.02], [-3.93, 13.23, 10.13], [-5.76, 6.28, 10.14], [-3.33, 11.17, 11.22], [-6.36, 8.33, 11.22], [-4.84, 12.19, 11.36], [-2.42, 9.75, 12.76], [-4.24, 13.22, 12.76], [-5.45, 6.29, 12.76], [-4.84, 7.32, 14.16], [-6.36, 8.34, 14.34], [-3.33, 11.17, 14.34], [-5.75, 6.29, 15.38], [-3.93, 13.22, 15.38], [-7.27, 7.32, 15.56], [-0.0, 9.75, 16.96], [-6.66, 8.34, 16.96], [-3.02, 11.17, 16.96], [-2.42, 12.19, 18.35], [-3.93, 13.22, 18.53], [-5.75, 6.29, 18.53], [-3.33, 11.17, 19.58], [-6.36, 8.34, 19.58], [-4.84, 12.19, 19.75], [-2.42, 9.75, 21.15], [-4.24, 13.22, 21.15], [-5.45, 6.29, 21.15], [-4.85, 7.32, 22.53], [-6.38, 8.3, 22.71], [-3.36, 11.13, 22.78], [-5.74, 6.27, 23.75], [-3.91, 13.18, 23.79], [-2.4, 12.16, 23.96], [-4.74, 10.02, 25.38], [-6.48, 8.42, 25.25], [-2.85, 11.25, 25.45], [-6.51, 7.44, 26.74], [-7.64, 7.98, 27.82], [-5.65, 5.99, 27.09], [-6.09, 11.2, 6.69], [1.26, 3.41, 6.67], [-7.26, 12.18, 7.29], [-4.85, 9.75, 8.29], [3.12, 3.44, 8.61], [-7.97, 11.19, 8.62], [-7.27, 12.19, 10.02], [0.92, 3.47, 10.13], [-5.76, 11.16, 10.14], [-8.17, 11.17, 11.22], [3.33, 3.46, 11.22], [-0.0, 2.44, 11.36], [-7.27, 9.75, 12.76], [0.6, 3.46, 12.76], [-5.45, 11.17, 12.76], [-4.84, 12.19, 14.16], [3.33, 3.46, 14.34], [-8.18, 11.17, 14.34], [-5.75, 11.17, 15.38], [0.91, 3.46, 15.38], [-7.27, 12.19, 15.56], [-4.84, 9.75, 16.96], [3.02, 3.46, 16.96], [-7.87, 11.17, 16.96], [2.42, 2.44, 18.35], [0.91, 3.46, 18.53], [-5.75, 11.17, 18.53], [-8.18, 11.17, 19.58], [3.33, 3.46, 19.58], [0.0, 2.44, 19.75], [-7.27, 9.75, 21.15], [0.6, 3.46, 21.15], [-5.45, 11.17, 21.15], [-4.84, 12.17, 22.52], [3.34, 3.47, 22.67], [-8.2, 11.16, 22.81], [-5.79, 11.2, 23.78], [0.91, 3.5, 23.74], [2.44, 2.53, 23.92], [-9.58, 9.8, 25.1], [3.08, 3.63, 25.2], [-7.95, 11.35, 25.48], [2.51, 2.68, 26.73], [1.34, 3.97, 26.98], [-5.57, 11.75, 26.81], [-1.24, 1.44, 6.69], [1.26, 8.29, 6.67], [2.43, 7.31, 7.29], [4.84, 4.88, 8.29], [-1.72, 3.44, 8.61], [1.72, 6.31, 8.62], [2.42, 7.31, 10.02], [0.92, 8.35, 10.13], [-0.92, 1.4, 10.14], [1.51, 6.3, 11.22], [-1.51, 3.46, 11.22], [-0.0, 7.31, 11.36], [2.42, 4.88, 12.76], [0.6, 8.34, 12.76], [-0.6, 1.42, 12.76], [-0.0, 2.44, 14.16], [-1.51, 3.46, 14.34], [1.51, 6.29, 14.34], [-0.91, 1.42, 15.38], [0.91, 8.34, 15.38], [-2.42, 2.44, 15.56], [4.84, 4.88, 16.96], [-1.82, 3.46, 16.96], [1.82, 6.29, 16.96], [2.42, 7.32, 18.35], [0.91, 8.34, 18.53], [-0.91, 1.42, 18.53], [1.51, 6.29, 19.58], [-1.51, 3.46, 19.58], [0.0, 7.32, 19.75], [2.42, 4.88, 21.15], [0.6, 8.34, 21.15], [-0.6, 1.42, 21.15], [0.0, 2.46, 22.52], [-1.51, 3.49, 22.72], [1.51, 6.3, 22.73], [-0.94, 1.47, 23.81], [0.9, 8.37, 23.75], [-2.45, 2.48, 23.89], [0.06, 4.83, 25.35], [-1.8, 3.5, 25.36], [1.68, 6.42, 25.35], [2.11, 7.57, 26.62], [0.82, 8.54, 27.06], [-1.85, 1.91, 27.76], [0.73, 1.04, 48.54], [3.0, 6.59, 49.33], [1.9, 5.47, 46.98], [2.31, 2.64, 46.9], [1.04, 1.36, 44.66], [3.06, 6.66, 44.66], [1.86, 5.41, 42.41], [2.28, 2.59, 42.41], [1.04, 1.36, 40.16], [3.06, 6.66, 40.16], [1.86, 5.41, 37.91], [2.28, 2.59, 37.91], [1.04, 1.36, 35.66], [3.06, 6.66, 35.66], [1.86, 5.41, 33.41], [2.28, 2.59, 33.41], [0.8, 1.11, 31.51], [2.98, 6.67, 31.17], [1.93, 5.13, 28.96], [-7.27, 12.15, 29.43], [-2.49, 4.29, 48.54], [-0.23, 9.84, 49.33], [-1.33, 8.72, 46.98], [-0.92, 5.89, 46.9], [-2.19, 4.61, 44.66], [-0.17, 9.91, 44.66], [-1.37, 8.66, 42.41], [-0.95, 5.84, 42.41], [-2.19, 4.61, 40.16], [-0.17, 9.91, 40.16], [-1.37, 8.66, 37.91], [-0.95, 5.84, 37.91], [-2.19, 4.61, 35.66], [-0.17, 9.91, 35.66], [-1.37, 8.66, 33.41], [-0.95, 5.84, 33.41], [-2.1, 4.61, 31.1], [-4.94, 5.07, 31.13], [-1.04, 9.23, 28.63], [-0.74, 6.18, 29.09], [-5.72, 7.55, 48.54], [-3.45, 13.1, 49.33], [-4.56, 11.97, 46.98], [-4.15, 9.14, 46.9], [-5.42, 7.87, 44.66], [-3.4, 13.16, 44.66], [-4.6, 11.91, 42.41], [-4.18, 9.09, 42.41], [-5.42, 7.87, 40.16], [-3.4, 13.16, 40.16], [-4.6, 11.91, 37.91], [-4.18, 9.09, 37.91], [-5.42, 7.87, 35.66], [-3.4, 13.16, 35.66], [-4.6, 11.91, 33.41], [-4.18, 9.09, 33.41], [-5.48, 7.87, 31.25], [-3.4, 13.06, 31.16], [-4.49, 11.82, 28.81], [-4.11, 9.01, 28.94]], "relaxed_positions_A": [[-1.24, 6.32, 6.69], [-3.59, 8.29, 6.67], [-2.42, 7.31, 7.29], [-0.0, 4.88, 8.29], [-1.72, 8.31, 8.61], [-3.12, 6.31, 8.62], [-2.42, 7.31, 10.02], [-3.93, 8.35, 10.13], [-0.92, 6.28, 10.14], [-3.33, 6.3, 11.22], [-1.51, 8.33, 11.22], [-4.84, 7.31, 11.36], [-2.42, 4.88, 12.76], [-4.24, 8.34, 12.76], [-0.6, 6.29, 12.76], [0.0, 7.32, 14.16], [-1.51, 8.34, 14.34], [-3.33, 6.29, 14.34], [-0.91, 6.29, 15.38], [-3.93, 8.34, 15.38], [-2.42, 7.32, 15.56], [0.0, 4.88, 16.96], [-1.82, 8.34, 16.96], [-3.02, 6.29, 16.96], [-2.42, 7.32, 18.35], [-3.93, 8.34, 18.53], [-0.91, 6.29, 18.53], [-3.33, 6.29, 19.58], [-1.51, 8.34, 19.58], [-4.84, 7.32, 19.75], [-2.42, 4.88, 21.15], [-4.24, 8.34, 21.15], [-0.6, 6.29, 21.15], [-0.03, 7.33, 22.55], [-1.52, 8.35, 22.77], [-3.32, 6.32, 22.66], [-0.91, 6.28, 23.74], [-3.94, 8.31, 23.81], [-2.45, 7.26, 23.98], [-0.2, 9.7, 25.29], [-1.86, 8.15, 25.45], [-3.1, 6.1, 25.23], [-2.33, 6.81, 26.75], [-5.01, 8.68, 27.28], [-0.93, 5.92, 26.85], [-6.09, 6.32, 6.69], [-3.59, 13.17, 6.67], [-2.42, 12.18, 7.29], [-0.0, 9.75, 8.29], [-6.57, 8.31, 8.61], [-3.12, 11.19, 8.62], [-2.42, 12.19, 10.02], [-3.93, 13.23, 10.13], [-5.76, 6.28, 10.14], [-3.33, 11.17, 11.22], [-6.36, 8.33, 11.22], [-4.84, 12.19, 11.36], [-2.42, 9.75, 12.76], [-4.24, 13.22, 12.76], [-5.45, 6.29, 12.76], [-4.84, 7.32, 14.16], [-6.36, 8.34, 14.34], [-3.33, 11.17, 14.34], [-5.75, 6.29, 15.38], [-3.93, 13.22, 15.38], [-7.27, 7.32, 15.56], [0.0, 9.75, 16.96], [-6.66, 8.34, 16.96], [-3.02, 11.17, 16.96], [-2.42, 12.19, 18.35], [-3.93, 13.22, 18.53], [-5.75, 6.29, 18.53], [-3.33, 11.17, 19.58], [-6.36, 8.34, 19.58], [-4.84, 12.19, 19.75], [-2.42, 9.75, 21.15], [-4.24, 13.22, 21.15], [-5.45, 6.29, 21.15], [-4.84, 7.33, 22.55], [-6.38, 8.3, 22.75], [-3.35, 11.14, 22.73], [-5.73, 6.25, 23.73], [-3.9, 13.18, 23.8], [-2.4, 12.11, 24.01], [-4.72, 10.0, 25.39], [-6.46, 8.36, 25.32], [-2.88, 11.16, 25.39], [-6.4, 7.55, 26.9], [-7.67, 8.04, 27.84], [-5.66, 6.05, 27.15], [-6.09, 11.2, 6.69], [1.26, 3.41, 6.67], [-7.26, 12.18, 7.29], [-4.85, 9.75, 8.29], [3.12, 3.44, 8.61], [-7.97, 11.19, 8.62], [-7.27, 12.19, 10.02], [0.92, 3.47, 10.13], [-5.76, 11.16, 10.14], [-8.17, 11.17, 11.22], [3.33, 3.46, 11.22], [-0.0, 2.44, 11.36], [-7.27, 9.75, 12.76], [0.6, 3.46, 12.76], [-5.45, 11.17, 12.76], [-4.84, 12.19, 14.16], [3.33, 3.46, 14.34], [-8.18, 11.17, 14.34], [-5.75, 11.17, 15.38], [0.91, 3.46, 15.38], [-7.27, 12.19, 15.56], [-4.84, 9.75, 16.96], [3.02, 3.46, 16.96], [-7.87, 11.17, 16.96], [2.42, 2.44, 18.35], [0.91, 3.46, 18.53], [-5.75, 11.17, 18.53], [-8.18, 11.17, 19.58], [3.33, 3.46, 19.58], [0.0, 2.44, 19.75], [-7.27, 9.75, 21.15], [0.6, 3.46, 21.15], [-5.45, 11.17, 21.15], [-4.82, 12.17, 22.54], [3.36, 3.45, 22.68], [-8.2, 11.15, 22.79], [-5.77, 11.17, 23.76], [0.93, 3.48, 23.73], [2.45, 2.49, 23.94], [-9.6, 9.77, 25.13], [3.09, 3.59, 25.22], [-7.91, 11.3, 25.46], [2.52, 2.63, 26.77], [1.27, 3.84, 26.94], [-5.56, 11.72, 26.83], [-1.24, 1.44, 6.69], [1.26, 8.29, 6.67], [2.43, 7.31, 7.29], [4.84, 4.88, 8.29], [-1.72, 3.44, 8.61], [1.72, 6.31, 8.62], [2.42, 7.31, 10.02], [0.92, 8.35, 10.13], [-0.92, 1.4, 10.14], [1.51, 6.3, 11.22], [-1.51, 3.46, 11.22], [-0.0, 7.31, 11.36], [2.42, 4.88, 12.76], [0.6, 8.34, 12.76], [-0.6, 1.42, 12.76], [0.0, 2.44, 14.16], [-1.51, 3.46, 14.34], [1.51, 6.29, 14.34], [-0.91, 1.42, 15.38], [0.91, 8.34, 15.38], [-2.42, 2.44, 15.56], [4.84, 4.88, 16.96], [-1.82, 3.46, 16.96], [1.82, 6.29, 16.96], [2.42, 7.32, 18.35], [0.91, 8.34, 18.53], [-0.91, 1.42, 18.53], [1.51, 6.29, 19.58], [-1.51, 3.46, 19.58], [0.0, 7.32, 19.75], [2.42, 4.88, 21.15], [0.6, 8.34, 21.15], [-0.6, 1.42, 21.15], [0.01, 2.44, 22.54], [-1.49, 3.48, 22.74], [1.52, 6.31, 22.7], [-0.93, 1.43, 23.78], [0.91, 8.37, 23.74], [-2.45, 2.46, 23.91], [0.04, 4.79, 25.3], [-1.8, 3.42, 25.38], [1.67, 6.39, 25.32], [2.07, 7.51, 26.63], [0.87, 8.6, 27.04], [-2.0, 1.76, 27.78], [0.8, 1.14, 48.69], [3.07, 6.69, 49.48], [1.96, 5.57, 47.13], [2.37, 2.74, 47.05], [1.1, 1.46, 44.81], [3.12, 6.76, 44.81], [1.92, 5.51, 42.56], [2.34, 2.69, 42.56], [1.1, 1.46, 40.31], [3.12, 6.76, 40.31], [1.92, 5.51, 38.06], [2.34, 2.69, 38.06], [1.1, 1.46, 35.81], [3.12, 6.76, 35.81], [1.92, 5.51, 33.56], [2.34, 2.69, 33.56], [0.69, 1.28, 31.78], [2.95, 6.69, 31.19], [1.4, 5.04, 28.88], [-7.32, 12.16, 29.46], [-2.43, 4.39, 48.69], [-0.16, 9.95, 49.48], [-1.27, 8.82, 47.13], [-0.86, 5.99, 47.05], [-2.13, 4.71, 44.81], [-0.1, 10.01, 44.81], [-1.3, 8.76, 42.56], [-0.89, 5.94, 42.56], [-2.13, 4.71, 40.31], [-0.1, 10.01, 40.31], [-1.3, 8.76, 38.06], [-0.89, 5.94, 38.06], [-2.13, 4.71, 35.81], [-0.1, 10.01, 35.81], [-1.3, 8.76, 33.56], [-0.89, 5.94, 33.56], [-2.18, 4.6, 31.26], [-4.98, 5.27, 31.29], [-0.79, 9.13, 28.7], [-0.56, 6.59, 30.01], [-5.66, 7.65, 48.69], [-3.39, 13.2, 49.48], [-4.5, 12.07, 47.13], [-4.09, 9.24, 47.05], [-5.36, 7.97, 44.81], [-3.33, 13.26, 44.81], [-4.53, 12.01, 42.56], [-4.12, 9.19, 42.56], [-5.36, 7.97, 40.31], [-3.33, 13.26, 40.31], [-4.53, 12.01, 38.06], [-4.12, 9.19, 38.06], [-5.36, 7.97, 35.81], [-3.33, 13.26, 35.81], [-4.53, 12.01, 33.56], [-4.12, 9.19, 33.56], [-5.52, 8.03, 31.43], [-3.43, 13.21, 31.26], [-4.51, 11.85, 28.89], [-4.0, 9.04, 29.01]], "largest_force_eV_per_A": 0.199}, "notes_on_the_results": {"warnings": ["The joined cell has rearranged, moving an atom of O in CdAs₂O₆ by 1.5 Å, and another search could end elsewhere.", "Alone, the slab of CdAs₂O₆ has rearranged, moving an atom of O by 1.3 Å, much as in the joined cell. Its bare levels are that slab's, and the work is measured against it."]}, "run_times": ["structure search with the learned potential PET-MAD and D3 (240 atoms): 1,170 s on 16 vCPUs (AMD EPYC).", "r²SCAN+rVV10 potentials and edges of a bulk crystal in our DFT code, 2 runs (4 to 9 atoms): 4 to 6 s each on 16 vCPUs (AMD EPYC).", "HSE06 band edges of a bulk crystal in our DFT code, 2 runs (4 to 9 atoms): 8 to 12 s each on 16 vCPUs (AMD EPYC).", "r²SCAN+rVV10 relaxation of a slab in our DFT code, 5 runs (60 to 240 atoms): 71 to 3,534 s each on 16 vCPUs (AMD EPYC, Intel Xeon).", "r²SCAN+rVV10 single point of a slab in our DFT code, 5 runs (60 to 240 atoms): 82 to 734 s each on 16 vCPUs (AMD EPYC)."]}